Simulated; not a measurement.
{"formula": "La2ZnP4", "space_group": "P-4m2", "property": "Bader charges", "method": {"name": "r²SCAN, with Bader's analysis of the density", "program": "our DFT code", "known_error": "In our tests on over 100 crystals, our DFT code's and VASP's mean charges of an element differed by 0.01 e in the median, and by about 0.3 e at most, in perchlorates, where our DFT code's match a calculation with all the electrons."}, "notes": ["Sites are numbered by element in the order of the structure's list, and are given only where an element's atoms differ by 0.05 e or more.", "A Bader charge is not an oxidation state: in a salt it's usually smaller, and in an alloy it also counts how the atoms share the space.", "Our own script averages the atoms' charges, and gives any maximum of the density on a bond between two like atoms of a non-metal or metalloid to those atoms.", "Electrons between the atoms, as in an electride, count as an atom's unless the density has a maximum there."], "structure": {"cell": {"a": 3.843, "c": 10.328}, "sites": [["La", "2g", 0, 0.5, 0.2603], ["Zn", "1a", 0, 0, 0], ["P", "1c", 0.5, 0.5, 0.5], ["P", "1d", 0, 0, 0.5], ["P", "2g", 0, 0.5, 0.8588]], "relaxed_in": "r²SCAN", "starting_structure": "a guess, made by putting other elements into another crystal's structure, and relaxing or resizing it with learned potentials"}, "values": {"mean_charges_e": {"La": 1.65, "Zn": 0.51, "P": -0.95}, "charges_of_unlike_sites_e": {"P1": -0.62, "P2": -0.61, "P3": -1.29}, "mean_basin_volumes_Å3": {"La": 20.7, "Zn": 13.9, "P": 24.3}}, "ground_state": {"method": "r²SCAN", "program": "our DFT code", "energy_above_hull_meV_per_atom": 162, "magnetic_order": "none"}, "run_times": {"this_property": ["Our DFT code, r²SCAN single point with Bader charges (7 atoms, 588 k-points): 13 s on 4 vCPUs (AMD EPYC)."]}}